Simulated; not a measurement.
{"material": "amorphous Al₄₇Sc₃₀Si₂₃ oxide", "family": "silicate, aluminate and oxynitride glasses", "design": {"Al": 47, "Mg": 0, "Sr": 0, "La": 0, "Y": 0, "Sc": 30, "Ta": 0, "Ti": 0, "nitrogen": 0}, "nominal_atomic_percent": {"Al": 17.97, "Sc": 11.47, "Si": 8.79, "O": 61.76}, "method": "One small cell of this glass, which a learned potential quenched from the melt. r²SCAN in the DFT code relaxed the atoms without spin, in a cell whose volume the potential had set, and HSE06 was run on the result. A gap lies between a cell's highest filled and lowest empty levels at Γ, so tail and defect states count. The formation energy is from the elements' crystals and O₂ and N₂ molecules, with no correction. The quench is many orders of magnitude faster than any real melt's, and the glass has no hydrogen or pores, so a deposited film may be denser or lighter. This composition may crystallise or unmix when it is really melted.", "check_against_measurements": "None of these values has been checked against measurements.", "atoms_in_the_cell": {"Al": 15, "O": 50, "Sc": 9, "Si": 7}, "shows_crystalline_order": false, "formation_energy_ev_per_atom": -3.231, "r2scan_gap_ev": 4.206, "hse06_gap_ev": 5.492, "relaxation": {"converged": true, "steps": 9, "energy_change_ev": -0.11, "largest_force_left_ev_per_angstrom": 0.017}, "structure_from_the_learned_potential": {"cubic_cell_side_angstrom": 9.986, "positions_angstrom": {"Al": [[1.381, 5.608, 0.107], [2.587, 0.908, 9.452], [3.546, 4.774, 2.021], [8.218, 7.128, 2.157], [8.92, 3.988, 0.969], [5.252, 2.872, 2.053], [1.599, 4.104, 5.807], [0.303, 8.879, 4.097], [8.459, 0.392, 9.265], [2.031, 7.171, 6.061], [2.797, 0.082, 5.361], [8.812, 1.207, 2.538], [5.618, 0.9, 7.79], [0.399, 3.048, 8.501], [8.527, 4.208, 6.192]], "O": [[7.415, 7.621, 0.579], [1.525, 9.606, 9.073], [8.133, 2.535, 5.821], [6.29, 4.787, 5.202], [9.724, 7.479, 3.203], [6.661, 0.542, 6.27], [3.75, 6.966, 6.365], [4.445, 8.837, 1.869], [4.473, 6.138, 1.162], [3.183, 3.847, 6.535], [1.87, 8.565, 4.924], [3.202, 0.598, 3.695], [3.998, 5.643, 3.58], [8.976, 5.467, 1.877], [9.07, 8.836, 8.613], [9.3, 1.634, 8.351], [7.566, 1.052, 3.856], [4.125, 9.611, 6.507], [6.371, 7.918, 6.629], [1.077, 7.557, 7.425], [1.829, 5.128, 1.766], [5.043, 7.555, 9.013], [9.133, 9.269, 5.406], [4.344, 3.591, 0.702], [1.259, 3.522, 4.185], [5.44, 5.019, 8.789], [6.714, 9.933, 8.929], [9.619, 2.698, 2.002], [0.732, 7.199, 9.981], [5.157, 8.369, 4.543], [7.489, 3.628, 0.011], [1.516, 1.13, 5.924], [6.913, 6.252, 3.123], [5.325, 1.126, 1.945], [0.211, 3.726, 6.852], [0.173, 4.339, 9.668], [6.693, 3.648, 2.774], [5.386, 2.31, 4.946], [5.984, 2.714, 7.976], [2.735, 0.942, 1.261], [8.23, 0.544, 1.012], [1.982, 2.505, 8.946], [2.956, 5.494, 9.167], [0.304, 0.448, 3.204], [7.764, 4.827, 7.633], [1.32, 5.787, 5.29], [3.731, 3.208, 3.017], [7.254, 8.62, 2.849], [4.139, 1.208, 8.704], [8.675, 4.819, 4.509]], "Sc": [[4.428, 4.073, 4.918], [5.072, 7.158, 2.923], [7.009, 7.788, 8.577], [3.855, 3.371, 8.599], [6.477, 9.404, 1.18], [0.457, 5.426, 3.392], [7.206, 8.964, 4.836], [9.641, 1.034, 6.321], [1.665, 2.091, 2.928]], "Si": [[7.147, 4.819, 3.831], [4.449, 6.16, 9.516], [6.761, 4.014, 8.619], [0.662, 8.276, 8.783], [4.813, 8.136, 6.134], [3.899, 0.326, 2.246], [6.849, 1.756, 5.162]]}}, "structure_relaxed_by_dft": {"cubic_cell_side_angstrom": 9.986, "positions_angstrom": {"Al": [[1.367, 5.598, 0.105], [2.574, 0.885, 9.454], [3.53, 4.766, 2.006], [8.24, 7.138, 2.162], [8.894, 4.001, 0.961], [5.245, 2.886, 2.067], [1.612, 4.096, 5.805], [0.329, 8.873, 4.073], [8.456, 0.393, 9.258], [2.033, 7.173, 6.045], [2.811, 0.069, 5.359], [8.829, 1.218, 2.541], [5.604, 0.879, 7.769], [0.398, 3.043, 8.509], [8.56, 4.191, 6.197]], "O": [[7.375, 7.632, 0.609], [1.493, 9.606, 9.08], [8.165, 2.535, 5.786], [6.247, 4.854, 5.221], [9.771, 7.445, 3.206], [6.695, 0.558, 6.262], [3.751, 6.97, 6.33], [4.486, 8.849, 1.874], [4.446, 6.123, 1.137], [3.189, 3.822, 6.526], [1.895, 8.558, 4.896], [3.212, 0.604, 3.693], [3.97, 5.637, 3.566], [8.977, 5.482, 1.862], [9.049, 8.828, 8.615], [9.296, 1.632, 8.34], [7.557, 1.065, 3.842], [4.156, 9.599, 6.48], [6.38, 7.94, 6.647], [1.074, 7.579, 7.403], [1.806, 5.095, 1.759], [4.999, 7.535, 8.977], [9.171, 9.27, 5.395], [4.329, 3.568, 0.707], [1.233, 3.494, 4.193], [5.42, 4.998, 8.776], [6.699, 9.937, 8.937], [9.607, 2.724, 2.001], [0.713, 7.188, 9.967], [5.217, 8.332, 4.521], [7.447, 3.628, 0.037], [1.533, 1.113, 5.937], [6.903, 6.311, 3.135], [5.334, 1.144, 1.965], [0.234, 3.722, 6.858], [0.142, 4.339, 9.657], [6.638, 3.709, 2.825], [5.401, 2.332, 4.969], [5.961, 2.691, 7.99], [2.749, 0.928, 1.263], [8.244, 0.582, 1.0], [1.973, 2.493, 8.979], [2.933, 5.476, 9.151], [0.317, 0.462, 3.203], [7.776, 4.746, 7.641], [1.345, 5.773, 5.271], [3.719, 3.217, 3.034], [7.418, 8.693, 2.871], [4.116, 1.187, 8.681], [8.654, 4.855, 4.527]], "Sc": [[4.434, 4.089, 4.921], [5.025, 7.122, 2.903], [6.949, 7.839, 8.621], [3.859, 3.338, 8.613], [6.524, 9.43, 1.271], [0.447, 5.402, 3.378], [7.23, 8.971, 4.863], [9.66, 1.007, 6.322], [1.688, 2.096, 2.933]], "Si": [[7.113, 4.881, 3.869], [4.423, 6.136, 9.497], [6.738, 3.992, 8.622], [0.644, 8.271, 8.774], [4.835, 8.117, 6.104], [3.916, 0.328, 2.243], [6.859, 1.774, 5.15]]}}, "run_times": ["a learned potential's quench at 7 K/ps in LAMMPS, 4 melts to a run, 4 runs (400 atoms): 3,106 to 4,659 s each on 4 vCPUs (AMD EPYC, Intel Xeon).", "a learned potential's quench of 6 small cells in LAMMPS (81 atoms): 242 s on 4 vCPUs (AMD EPYC).", "r²SCAN relaxation, 6 runs (81 atoms): 39 to 64 s each on 16 vCPUs (Intel Xeon).", "r²SCAN single point, 6 runs (81 atoms): 9 to 17 s each on 16 vCPUs (Intel Xeon).", "HSE06 single point, 6 runs (81 atoms): 10 to 45 s each on 16 vCPUs (AMD EPYC, Intel Xeon)."]}